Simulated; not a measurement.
{"formula": "FrYCuS3", "space_group": "Cmcm", "property": "orbital make-up of the electronic states", "method": {"name": "r²SCAN+rVV10, with Löwdin's projections of the states", "program": "our DFT code", "known_error": "In our tests on 61 crystals, our DFT code and VASP agreed within 0.05 eV on a centre and 1 point on a share nine times in ten, but another choice of orbitals often changes a share by 10 to 60% of itself, and typically moves a centre by 0.1 eV, or by 0.3 for an early metal's d and 0.7 for a metal's p."}, "notes": ["Our DFT code projects the states on free atoms' orbitals, made orthogonal by Löwdin's method, and our own script averages over energy, so counts and shares are approximate.", "A shell's centre is the mean energy of the middle 80% of its filled states, over all its element's atoms, and its marks are the means around their 10% and 90% points. Its count includes its share of the bonds, so a formally empty shell has one too.", "Energies are from the Fermi level, and states are counted down to −12 eV, or −17 for Y 4d and S 3p. A shell may have gaps between its marks, so its centre is a mean and needn't be a level. Weight in a distant band can pull a mark far out, and the centre too.", "Densities of states are of both spins, and are converged to about 5%, except beside narrow peaks and in dips. Those at the Fermi level are averaged over about 0.1 eV, so beside a steep edge they take in its tail.", "The empty d shell of Fr isn't projected on, though those of Ca, Sr and Ba are. So the other atoms' figures take in part of that weight, and can read up to about a fifth higher than they would beside one of those three.", "The rest of the states lies in shells that aren't named, such as most elements' outer s, or in no orbital, as between the atoms. Most metals' empty p shells aren't projected on, so their neighbours' counts and shares take in part of that weight.", "The d shell of Y is wide enough to take in part of the neighbours' states, so its weight in the filled states and at the Fermi level can be too high.", "The values leave out spin–orbit coupling.", "The remaining notes are on the crystal's structure and ground state.", "Nearly all the compounds of Fr from which the hull is built are copies of like elements' compounds, so a missing competing phase is likelier than usual.", "r²SCAN+rVV10 can give a metal moments that are too large, or that the real one lacks, and can choose the wrong order."], "caution": "The crystal's structure or ground state is in some doubt; see the notes after the results.", "structure": {"cell": {"a": 4.014, "b": 15.053, "c": 10.623}, "sites": [["Fr", "4c", 0, 0.2661, 0.25], ["Y", "4a", 0, 0, 0], ["Cu", "4c", 0, 0.5487, 0.25], ["S", "4c", 0, 0.9669, 0.25], ["S", "8f", 0, 0.3841, 0.5579]], "relaxed_in": "r²SCAN+rVV10", "starting_structure": "a guess, made by putting other elements into another crystal's structure, with its cell estimated from like compounds, by learned potentials and a fit to DFT's volumes"}, "values": {"filled_shells": {"Y 4d": {"electrons_per_atom": 1.8, "centre_eV": null, "lower_mark_eV": null, "upper_mark_eV": -1.1}, "Cu 3d": {"electrons_per_atom": 9.5, "centre_eV": -2.66, "lower_mark_eV": -4.0, "upper_mark_eV": -0.9}, "S 3p": {"electrons_per_atom": 4.9, "centre_eV": -2.26, "lower_mark_eV": -4.2, "upper_mark_eV": -0.6}}, "states_at_the_fermi_level_per_eV_per_atom": 0.36, "mean_states_per_eV_per_atom_in_ranges_from_the_fermi_level": {"−1.5 to 0 eV": 0.83, "−0.3 to 0 eV": 0.27, "0 to 0.3 eV": 0.36, "0 to 1.5 eV": 0.11}, "shares_at_the_fermi_level_percent": {"S 3p": 61, "Cu 3d": 34, "Y 4d": 2, "the rest": 4}, "states_at_the_fermi_level_per_eV_per_atom_of_its_element": {"Y 4d": 0.043, "Cu 3d": 0.73, "S 3p": 0.44}}, "ground_state": {"method": "r²SCAN+rVV10", "program": "our DFT code", "energy_above_hull_meV_per_atom": 27, "magnetic_order": "antiferromagnetic", "kind_of_order_is_decided_in_this_method": false}, "notes_on_the_results": {"notes": ["Part of Y 4d lies far down, among the s bands, which pull its lower mark down to −12.0 eV, and can pull its centre too, which comes out at −3.66 eV, so neither is given as a value.", "Within 1.5 eV of the Fermi level the density of states, per eV and atom and averaged over about 0.1 eV, is highest (1.10) at −1.15 eV. Within 1.5 eV of the Fermi level it is lowest (0.000) at the upper end of that range.", "The remaining notes are on the crystal's structure and ground state.", "The magnetic order is undecided, since the lowest states are too close to rank with confidence."]}, "run_times": {"this_property": ["Our DFT code, r²SCAN+rVV10 single point with density of states (24 atoms, 108 k-points, 560-point k-mesh for the density of states, spin-polarised): 5.5 min on 16 vCPUs (Intel Xeon)."]}}